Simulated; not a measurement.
{"material": "P2/c NiWO₄(120) on Pnnm FeP₂(010)", "family": "junctions of semiconductors and insulators", "design": {"substrate": "FeP2", "film": "NiWO4", "fit": 1}, "method": "One abrupt interface between two stoichiometric slabs in vacuum, at 0 K, with the film strained to the substrate. Indices are on the axes of each space group's standard setting. Each crystal was relaxed beforehand in r²SCAN+rVV10 in VASP. The learned potential PET-MAD ranked its faces and endings, and with D3 chose the arrangement, and but for magnetic metals and some other magnets set the film's thinning and inner displacements and each slab's far face, which DFT holds as they are. r²SCAN+rVV10 in our DFT code (PAW, 480 eV, dipole correction) relaxed up to 6 Å on each side of the interface, and the same atoms of each slab alone, for up to three pairs of endings. The values are those of the pair with the highest work of separation less the cost of its two cuts, which is the potential's less what the bare slabs gain in DFT. Band edges are those of the unstrained bulk crystals in HSE06, plus any spin–orbit shift from r²SCAN in VASP, lined up by the atoms' potentials in each slab's middle, and followed to the interface along any field there.", "check_against_measurements": {"summary": "The valence offsets were compared with published measurements on 103 pairs, whatever face was measured, and the conduction offsets on 40, many of them derived from measured gaps. They were 0.91 and 0.93 eV off (root mean square). Half of the valence offsets were within 0.38 eV, but 19 missed by over 1 eV, and the worst by 3.9 eV. Sorted afterwards, those with a face that is said to be made neutral by a partly filled plane, or with a warning of a field, did no better than predicting no change, and those with a gap of over 6 eV were about 1.2 eV off. The work and the dipole are unchecked. About a fifth of the library was added after this comparison: most of its magnets, ordered alloys and semimetals, every crystal of over 24 atoms, and those with Pr, Nd or a noble gas.", "properties": {"valence offset": {"bar": "missed, with a mean error in a change of 0.92 eV, against a bar of 0.35 and 1.76 for predicting no change", "least_change_taken_as_resolved": "0.95 eV"}, "conduction offset": {"bar": "missed, with a mean error in a change of 0.70 eV, against a bar of 0.35 and 1.42 for predicting no change", "least_change_taken_as_resolved": "0.95 eV"}}}, "warnings": ["HSE06 can miss a magnet's gap by over 1 eV. It makes those of iron(III)'s and chromium(III)'s oxides too wide, and those of manganese(II)'s compounds too narrow.", "Nothing tests how far the two crystals would react in time, or whether this interface could be grown. Other faces, endings or oxygen contents can give very different values."], "caution": "Some of these results are doubtful; see the notes after them.", "substrate": {"formula": "FeP2", "space_group": "Pnnm", "lattice_lengths_A": [4.918, 5.621, 2.711], "face": "(010)", "cells_in_the_ending": 1, "outer_planes_before_relaxing": "P, Fe at 0.7 Å, P at 1.5 Å, P at 2.8 Å", "on_the_relaxed_bare_face": "each element's outermost atom lies at a depth of 0.0 Å for P and 0.9 Å for Fe", "hse06_gap_eV": 1.61, "r2scan_rvv10_gap_without_spin_orbit_coupling_eV": 0.68, "spin_orbit_coupling_included": false, "bare_ionisation_energy_eV": 6.51, "bare_electron_affinity_eV": 4.89}, "film": {"formula": "NiWO4", "space_group": "P2/c", "lattice_lengths_A": [4.557, 5.634, 4.89], "face": "(120)", "cells_in_the_ending": 1, "outer_planes_before_relaxing": "Ni, O₂ at 0.4 Å, WO at 1.4 Å, O₃ at 1.7 Å (the cut goes through a plane of O₄, and leaves it partly filled, with O₂)", "on_the_relaxed_bare_face": "each element's outermost atom lies at a depth of 0.0 Å for O, 0.6 Å for Ni and 1.3 Å for W", "note": "The lattice lengths are the unstrained crystal's, and the bare levels the strained film's.", "hse06_gap_eV": 3.89, "r2scan_rvv10_gap_without_spin_orbit_coupling_eV": 2.11, "spin_orbit_coupling_included": false, "bare_ionisation_energy_eV": 8.15, "bare_electron_affinity_eV": 4.26}, "fit": "1 cell of NiWO₄(120) on 4 of FeP₂(010), with [001] along [100], in 53.3 Å² and 192 atoms; the film is strained by +1.2% and +0.5% in the plane and +0.1% along its normal", "values": {"valence_offset_eV": -1.79, "conduction_offset_eV": 0.49, "work_of_separation_J_per_m2": 0.77, "shortest_distance_across_A": 1.59, "interface_dipole_eV": -0.15, "alignment": "straddling (type I), with the lower conduction edge in FeP₂ and the higher valence edge in FeP₂"}, "standard_errors": {}, "definitions": {"valence_offset_eV": "The film's valence edge less the substrate's.", "conduction_offset_eV": "The film's conduction edge less the substrate's.", "work_of_separation_J_per_m2": "The energy to part the interface into two relaxed slabs, with the film still strained.", "shortest_distance_across_A": "The shortest distance between an atom of the substrate and one of the film.", "interface_dipole_eV": "How far joining raises the film's levels against the substrate's, from where a common vacuum level puts them."}, "search": ["the learned potential PET-MAD, with D3's dispersion, relaxed 32 placings, and has a work of separation of 0.69 J/m² for this one", "FeP₂ ends, before relaxing and in one cell of its face, in P, Fe at 0.7 Å, P at 1.5 Å, P at 2.8 Å", "NiWO₄ ends, before relaxing and in one cell of its face, in Ni, O₂ at 0.4 Å, WO at 1.4 Å, O₃ at 1.7 Å (the cut goes through a plane of O₄, and leaves it partly filled, with O₂)", "the potential has no spin, and was given Mg in place of Ni"], "other_endings": [], "bonding": "shortest distance across 1.59 Å (O–P, the film's atom first); contacts within 1.17 times their covalent radii and 0.7 Å of both atoms' shortest: O–P 3.8 per nm² at 1.59–1.63 Å, O–Fe 1.9 per nm² at 2.14 Å, W–P 1.9 per nm² at 2.56 Å, Ni–Fe 1.9 per nm² at 2.59 Å", "magnetism": ["bulk NiWO₄ is antiferromagnetic, with 1.6 µB on Ni, which came lowest from 7 collinear starts in VASP's r²SCAN before it was relaxed, by 11 meV for each magnetic atom; longer and non-collinear orders weren't tried, and the real crystal's may differ", "in our DFT code's spheres, which differ from VASP's, its magnetic atoms nearest the interface have 1.2 µB on Ni, against 1.6 µB on Ni at the bare face; inside the slab they have 1.6 µB on Ni", "NiWO₄'s cells are counted as magnetic ones, and its slab's moments needn't cancel", "NiWO₄'s edges leave out spin–orbit coupling", "with spins started as in the bulk, the joined cell has 1.0 µB, and its parts 0.0"], "moments_of_the_structures_atoms_bohr_magnetons": [-0.0, 0.0, -0.0, -0.0, 0.0, -0.0, -0.0, -0.0, 0.0, -0.0, -0.0, -0.0, 0.0, -0.0, -0.0, -0.0, -0.01, -0.0, -0.0, 0.0, -0.02, -0.01, 0.39, -0.02, -0.0, -0.0, -0.0, 0.0, -0.0, -0.0, -0.0, 0.0, -0.0, -0.0, 0.0, -0.0, 0.0, 0.0, -0.0, 0.0, -0.0, -0.0, -0.0, -0.04, -0.02, -0.01, 0.41, -0.0, -0.0, 0.0, -0.0, -0.0, 0.0, -0.0, -0.0, -0.0, -0.0, 0.0, -0.0, -0.0, 0.0, -0.0, -0.0, -0.0, 0.01, -0.0, -0.0, -0.02, -0.02, -0.01, 0.77, -0.0, -0.0, -0.0, -0.0, 0.0, -0.0, -0.0, -0.0, 0.0, -0.0, -0.0, 0.0, -0.0, -0.0, 0.0, -0.0, -0.0, 0.01, -0.0, -0.0, -0.0, -0.01, -0.0, 0.33, 0.0, -1.59, -0.04, -0.05, -0.01, -0.03, 0.03, 0.02, -0.04, 0.0, 1.66, 0.02, -0.1, 0.02, -0.07, -1.64, -0.0, 0.02, -0.04, -0.07, 0.03, -0.0, -1.64, -0.05, 0.02, -0.03, 0.05, 1.65, -0.0, -0.02, 0.05, 0.05, -0.02, -0.0, 1.65, 0.05, -0.02, 0.02, -0.05, -1.64, 0.0, 0.02, -0.05, -0.05, 0.02, -0.0, -1.64, -0.05, 0.02, -0.02, 0.05, 1.64, -0.0, -0.02, 0.05, 0.06, -0.02, -0.0, 1.64, 0.05, -0.02, 0.02, -0.06, -1.63, -0.02, 0.02, -0.06, -0.06, 0.02, 0.0, -1.6, -0.05, 0.02, -0.02, 0.07, 1.61, 0.01, -0.03, 0.06, 0.04, -0.02, -0.0, 1.43, 0.04, -0.01, 0.02, -0.02, -1.52, 0.04, 0.0, -0.02, -0.01, 0.03, 0.01, 0.03, 0.01, 1.2], "structure": {"cell_A": [[0.0, 4.918, 0.0], [-10.843, 0.0, 0.0], [0.0, 0.0, 56.0]], "symbols": "P Fe P P Fe P P Fe P P Fe P P Fe P P Fe P P Fe P P Fe P P Fe P P Fe P P Fe P P Fe P P Fe P P Fe P P Fe P P Fe P P Fe P P Fe P P Fe P P Fe P P Fe P P Fe P P Fe P P Fe P P Fe P P Fe P P Fe P P Fe P P Fe P P Fe P P Fe P P Fe P Ni O O W O O O O W Ni O O O O Ni W O O O O W Ni O O O O Ni W O O O O W Ni O O O O Ni W O O O O W Ni O O O O Ni W O O O O W Ni O O O O Ni W O O O O W Ni O O O O Ni W O O O O W Ni O O O O Ni W O O O O W O O Ni", "substrate_atoms": 96, "positions_from_the_learned_potential_A": [[-8.13, 4.11, 7.0], [-6.78, 2.54, 7.84], [-8.13, 0.9, 8.45], [-6.78, 3.31, 9.82], [-8.13, 0.01, 10.54], [-6.78, 1.61, 11.27], [-8.13, 4.08, 12.59], [-6.78, 2.46, 13.33], [-8.13, 0.84, 14.06], [-6.78, 3.3, 15.4], [-8.13, 0.0, 16.14], [-6.78, 1.62, 16.87], [-8.13, 4.08, 18.21], [-6.78, 2.46, 18.95], [-8.13, 0.84, 19.68], [-6.78, 3.3, 21.02], [-8.13, 0.0, 21.76], [-6.78, 1.62, 22.49], [-8.13, 4.07, 23.82], [-6.78, 2.46, 24.55], [-8.13, 0.84, 25.28], [-6.78, 3.32, 26.65], [-8.11, 0.06, 27.29], [-6.77, 1.65, 28.14], [-5.42, 4.11, 7.0], [-4.07, 2.54, 7.84], [-5.42, 0.9, 8.45], [-4.07, 3.31, 9.82], [-5.42, 0.01, 10.54], [-4.07, 1.61, 11.27], [-5.42, 4.08, 12.59], [-4.07, 2.46, 13.33], [-5.42, 0.84, 14.06], [-4.07, 3.3, 15.4], [-5.42, 0.0, 16.14], [-4.07, 1.62, 16.87], [-5.42, 4.08, 18.21], [-4.07, 2.46, 18.95], [-5.42, 0.84, 19.68], [-4.07, 3.3, 21.02], [-5.42, 0.0, 21.76], [-4.07, 1.62, 22.49], [-5.43, 4.07, 23.82], [-4.07, 2.46, 24.55], [-5.43, 0.84, 25.26], [-4.09, 3.36, 26.61], [-5.45, 0.06, 27.25], [-4.09, 1.59, 27.91], [-2.71, 4.11, 7.0], [-1.36, 2.54, 7.84], [-2.71, 0.9, 8.45], [-1.36, 3.31, 9.82], [-2.71, 0.01, 10.54], [-1.35, 1.61, 11.27], [-2.71, 4.08, 12.59], [-1.36, 2.46, 13.33], [-2.71, 0.84, 14.06], [-1.36, 3.3, 15.4], [-2.71, 0.0, 16.14], [-1.36, 1.62, 16.87], [-2.71, 4.08, 18.21], [-1.36, 2.46, 18.95], [-2.71, 0.84, 19.68], [-1.36, 3.3, 21.02], [-2.71, 0.0, 21.76], [-1.36, 1.62, 22.49], [-2.71, 4.07, 23.8], [-1.35, 2.46, 24.55], [-2.71, 0.85, 25.24], [-1.37, 3.35, 26.58], [-2.72, 0.05, 27.23], [-1.36, 1.59, 27.9], [-10.84, 4.11, 7.0], [-9.49, 2.54, 7.84], [-10.84, 0.9, 8.45], [-9.49, 3.31, 9.82], [-10.84, 0.01, 10.54], [-9.49, 1.61, 11.27], [0.0, 4.08, 12.59], [-9.49, 2.46, 13.33], [0.0, 0.84, 14.06], [-9.49, 3.3, 15.4], [0.0, 0.0, 16.14], [-9.49, 1.62, 16.87], [0.0, 4.08, 18.21], [-9.49, 2.46, 18.95], [0.0, 0.84, 19.68], [-9.49, 3.3, 21.02], [0.0, 0.0, 21.76], [-9.49, 1.62, 22.49], [-10.83, 4.08, 23.83], [-9.49, 2.45, 24.57], [-10.83, 0.83, 25.28], [-9.45, 3.34, 26.62], [-10.84, 0.03, 27.34], [-9.43, 1.65, 28.06], [-7.18, 1.88, 48.43], [-5.7, 3.07, 48.87], [-9.03, 1.78, 49.0], [-10.1, 1.04, 47.76], [-9.41, 4.35, 47.6], [-1.0, 0.96, 48.04], [-3.65, 4.65, 47.74], [-6.36, 0.37, 47.44], [-5.12, 3.8, 47.34], [-2.66, 1.25, 46.83], [-1.71, 2.98, 46.36], [-7.03, 2.71, 46.52], [-4.53, 2.23, 46.49], [-9.78, 1.93, 46.23], [-8.74, 3.65, 45.85], [-6.28, 1.24, 45.52], [-5.19, 4.62, 45.38], [-7.84, 0.48, 45.12], [-10.52, 4.45, 45.1], [-2.34, 0.36, 45.0], [-1.31, 3.71, 44.82], [-9.73, 1.24, 44.29], [-8.59, 2.94, 43.93], [-2.96, 2.84, 43.92], [-0.63, 2.16, 43.89], [-5.82, 2.03, 43.98], [-4.71, 3.75, 43.54], [-2.28, 1.27, 43.03], [-1.22, 4.63, 42.83], [-3.91, 0.61, 42.71], [-6.58, 4.39, 42.68], [-9.26, 0.36, 42.56], [-8.2, 3.72, 42.36], [-5.75, 1.24, 41.94], [-4.6, 3.02, 41.58], [-9.88, 2.86, 41.52], [-7.52, 2.14, 41.48], [-1.95, 1.98, 41.42], [-0.81, 3.76, 41.05], [-9.2, 1.28, 40.63], [-8.14, 4.64, 40.43], [-10.83, 0.62, 40.31], [-2.66, 4.39, 40.28], [-5.34, 0.37, 40.16], [-4.28, 3.73, 39.97], [-1.83, 1.25, 39.54], [-0.68, 3.03, 39.18], [-5.96, 2.86, 39.12], [-3.6, 2.15, 39.08], [-8.87, 1.99, 39.02], [-7.73, 3.76, 38.66], [-5.28, 1.28, 38.23], [-4.22, 4.64, 38.03], [-6.9, 0.62, 37.91], [-9.58, 4.4, 37.89], [-1.42, 0.38, 37.76], [-0.36, 3.73, 37.57], [-8.75, 1.25, 37.14], [-7.6, 3.03, 36.78], [-2.04, 2.87, 36.72], [-10.52, 2.15, 36.68], [-4.95, 2.0, 36.62], [-3.81, 3.77, 36.26], [-1.36, 1.29, 35.83], [-0.3, 4.65, 35.63], [-2.98, 0.63, 35.51], [-5.65, 4.4, 35.49], [-8.34, 0.38, 35.37], [-7.28, 3.73, 35.19], [-4.87, 1.28, 34.75], [-3.7, 3.02, 34.29], [-8.95, 2.82, 34.27], [-6.62, 2.17, 34.27], [-0.94, 2.06, 34.24], [-10.66, 3.76, 33.93], [-8.29, 1.26, 33.37], [-7.23, 4.64, 33.21], [-9.88, 0.47, 32.98], [-1.61, 4.49, 33.06], [-4.33, 0.45, 32.95], [-3.23, 3.78, 32.76], [-0.85, 1.31, 32.37], [-10.53, 2.7, 31.55], [-5.0, 2.91, 31.85], [-2.59, 2.28, 31.83], [-7.82, 2.0, 31.84], [-6.88, 3.74, 31.44], [-4.41, 1.28, 31.14], [-3.15, 4.78, 30.9], [-5.82, 0.39, 30.67], [-8.42, 3.98, 30.11], [-0.26, 4.48, 29.4], [-9.98, 3.18, 29.92], [-1.21, 2.11, 29.39], [-3.97, 2.18, 29.45], [-2.33, 3.73, 29.5]], "relaxed_positions_A": [[-8.13, 4.11, 7.0], [-6.78, 2.54, 7.84], [-8.13, 0.9, 8.45], [-6.78, 3.31, 9.82], [-8.13, 0.01, 10.54], [-6.78, 1.61, 11.27], [-8.13, 4.08, 12.59], [-6.78, 2.46, 13.33], [-8.13, 0.84, 14.06], [-6.78, 3.3, 15.4], [-8.13, 0.0, 16.14], [-6.78, 1.62, 16.87], [-8.13, 4.08, 18.21], [-6.78, 2.46, 18.95], [-8.13, 0.84, 19.68], [-6.78, 3.3, 21.02], [-8.13, 0.0, 21.76], [-6.78, 1.62, 22.49], [-8.12, 4.06, 23.84], [-6.78, 2.46, 24.56], [-8.11, 0.84, 25.31], [-6.78, 3.3, 26.66], [-8.1, 0.05, 27.33], [-6.78, 1.66, 28.2], [-5.42, 4.11, 7.0], [-4.07, 2.54, 7.84], [-5.42, 0.9, 8.45], [-4.07, 3.31, 9.82], [-5.42, 0.01, 10.54], [-4.07, 1.61, 11.27], [-5.42, 4.08, 12.59], [-4.07, 2.46, 13.33], [-5.42, 0.84, 14.06], [-4.07, 3.3, 15.4], [-5.42, 0.0, 16.14], [-4.07, 1.62, 16.87], [-5.42, 4.08, 18.21], [-4.07, 2.46, 18.95], [-5.42, 0.84, 19.68], [-4.07, 3.3, 21.02], [-5.42, 0.0, 21.76], [-4.07, 1.62, 22.49], [-5.42, 4.07, 23.83], [-4.07, 2.45, 24.57], [-5.43, 0.84, 25.3], [-4.06, 3.34, 26.66], [-5.46, 0.06, 27.3], [-4.06, 1.57, 27.96], [-2.71, 4.11, 7.0], [-1.36, 2.54, 7.84], [-2.71, 0.9, 8.45], [-1.36, 3.31, 9.82], [-2.71, 0.01, 10.54], [-1.35, 1.61, 11.27], [-2.71, 4.08, 12.59], [-1.36, 2.46, 13.33], [-2.71, 0.84, 14.06], [-1.36, 3.3, 15.4], [-2.71, 0.0, 16.14], [-1.36, 1.62, 16.87], [-2.71, 4.08, 18.21], [-1.36, 2.46, 18.95], [-2.71, 0.84, 19.68], [-1.36, 3.3, 21.02], [-2.71, 0.0, 21.76], [-1.36, 1.62, 22.49], [-2.71, 4.07, 23.82], [-1.34, 2.46, 24.56], [-2.71, 0.84, 25.29], [-1.35, 3.35, 26.61], [-2.7, 0.04, 27.33], [-1.34, 1.6, 27.93], [-10.84, 4.11, 7.0], [-9.49, 2.54, 7.84], [-10.84, 0.9, 8.45], [-9.49, 3.31, 9.82], [-10.84, 0.01, 10.54], [-9.49, 1.61, 11.27], [0.0, 4.08, 12.59], [-9.49, 2.46, 13.33], [0.0, 0.84, 14.06], [-9.49, 3.3, 15.4], [0.0, 0.0, 16.14], [-9.49, 1.62, 16.87], [0.0, 4.08, 18.21], [-9.49, 2.46, 18.95], [0.0, 0.84, 19.68], [-9.49, 3.3, 21.02], [0.0, 0.0, 21.76], [-9.49, 1.62, 22.49], [-10.83, 4.06, 23.83], [-9.48, 2.45, 24.58], [-10.82, 0.84, 25.31], [-9.45, 3.33, 26.66], [-10.81, 0.04, 27.38], [-9.44, 1.65, 28.08], [-7.16, 1.87, 48.34], [-5.69, 3.06, 48.78], [-9.02, 1.77, 48.91], [-10.08, 1.03, 47.67], [-9.39, 4.34, 47.51], [-0.98, 0.95, 47.95], [-3.63, 4.64, 47.65], [-6.34, 0.36, 47.35], [-5.1, 3.79, 47.25], [-2.64, 1.24, 46.74], [-1.69, 2.97, 46.27], [-7.01, 2.7, 46.43], [-4.51, 2.22, 46.4], [-9.76, 1.92, 46.14], [-8.73, 3.64, 45.76], [-6.26, 1.23, 45.43], [-5.18, 4.61, 45.29], [-7.82, 0.47, 45.03], [-10.5, 4.44, 45.01], [-2.32, 0.36, 44.91], [-1.29, 3.7, 44.73], [-9.72, 1.23, 44.2], [-8.57, 2.93, 43.84], [-2.94, 2.83, 43.83], [-0.62, 2.15, 43.8], [-5.8, 2.02, 43.89], [-4.7, 3.74, 43.45], [-2.27, 1.26, 42.94], [-1.2, 4.62, 42.74], [-3.89, 0.6, 42.62], [-6.56, 4.38, 42.59], [-9.25, 0.35, 42.47], [-8.18, 3.71, 42.27], [-5.74, 1.23, 41.85], [-4.59, 3.01, 41.49], [-9.87, 2.85, 41.43], [-7.5, 2.13, 41.39], [-1.94, 1.97, 41.33], [-0.79, 3.75, 40.96], [-9.19, 1.27, 40.54], [-8.12, 4.63, 40.34], [-10.81, 0.61, 40.22], [-2.64, 4.38, 40.19], [-5.32, 0.36, 40.07], [-4.26, 3.72, 39.88], [-1.81, 1.24, 39.45], [-0.66, 3.02, 39.09], [-5.94, 2.85, 39.03], [-3.58, 2.14, 38.99], [-8.86, 1.98, 38.93], [-7.71, 3.75, 38.57], [-5.26, 1.27, 38.14], [-4.2, 4.63, 37.94], [-6.89, 0.61, 37.82], [-9.56, 4.39, 37.8], [-1.4, 0.37, 37.67], [-0.34, 3.72, 37.48], [-8.73, 1.24, 37.05], [-7.58, 3.02, 36.69], [-2.02, 2.86, 36.63], [-10.5, 2.14, 36.59], [-4.93, 1.99, 36.53], [-3.79, 3.76, 36.17], [-1.34, 1.28, 35.74], [-0.28, 4.64, 35.54], [-2.96, 0.62, 35.42], [-5.64, 4.39, 35.4], [-8.32, 0.37, 35.28], [-7.26, 3.7, 35.07], [-4.81, 1.27, 34.71], [-3.69, 3.01, 34.28], [-8.96, 2.82, 34.22], [-6.59, 2.12, 34.22], [-0.91, 2.09, 34.19], [-10.69, 3.73, 33.75], [-8.29, 1.24, 33.31], [-7.24, 4.6, 33.13], [-9.91, 0.48, 32.92], [-1.63, 4.51, 33.02], [-4.37, 0.44, 32.95], [-3.24, 3.76, 32.72], [-0.85, 1.31, 32.35], [-10.6, 2.81, 31.67], [-5.04, 2.9, 31.88], [-2.61, 2.24, 31.84], [-7.85, 2.04, 31.8], [-6.88, 3.68, 31.32], [-4.48, 1.25, 31.17], [-3.23, 4.76, 30.86], [-5.91, 0.37, 30.69], [-8.48, 3.99, 30.1], [-0.28, 4.55, 29.46], [-10.07, 3.21, 30.01], [-1.14, 2.16, 29.4], [-4.01, 2.15, 29.48], [-2.27, 3.76, 29.58]], "largest_force_eV_per_A": 0.064}, "notes_on_the_results": {"warnings": ["NiWO₄'s bare levels, and so the dipole, are those of its partly filled plane, and may be far from a real surface's. So may the line-up, where the crystals hardly bond.", "The joined cell has next to no gap in r²SCAN, so the offsets depend on how the states there are filled.", "The joined cell has rearranged, moving an atom of O in NiWO₄ by 1.3 Å, and another search could end elsewhere.", "Alone, the slab of NiWO₄ has rearranged, moving an atom of Ni by 1.2 Å. Its bare levels are that slab's, and the work is measured against it."]}, "run_times": ["structure search with the learned potential PET-MAD and D3 (192 atoms): 468 s on 16 vCPUs (AMD EPYC).", "r²SCAN+rVV10 potentials and edges of a bulk crystal in our DFT code, 2 runs (6 to 24 atoms): 7 to 18 s each on 16 vCPUs (AMD EPYC).", "HSE06 band edges of a bulk crystal in our DFT code (6 atoms): 6 s on 16 vCPUs (AMD EPYC).", "HSE06 band edges of a bulk crystal in our DFT code (24 atoms): 15 s on 60 vCPUs (AMD EPYC).", "r²SCAN+rVV10 relaxation of a slab in our DFT code, 3 runs (96 to 192 atoms): 196 to 2,481 s each on 16 vCPUs (AMD EPYC).", "r²SCAN+rVV10 single point of a slab in our DFT code, 3 runs (96 to 192 atoms): 41 to 516 s each on 16 vCPUs (AMD EPYC, Intel Xeon)."]}